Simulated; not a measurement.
{"material": "Pm-3m LaMg(110) on I4/mmm Bi₂O₂Te(103)", "family": "metals on semiconductors and insulators", "design": {"substrate": "Bi2O2Te", "film": "LaMg", "fit": 1}, "method": "One abrupt interface between two stoichiometric slabs in vacuum, at 0 K, with the film strained to the substrate. Indices are on the axes of each space group's standard setting. Each crystal was relaxed beforehand in r²SCAN+rVV10 in VASP. The learned potential PET-MAD ranked its faces and endings, and with D3 chose the arrangement, and but for magnetic metals and some other magnets set the film's thinning and inner displacements and each slab's far face, which DFT holds as they are. r²SCAN+rVV10 in our DFT code (PAW, 480 eV, dipole correction) relaxed up to 6 Å on each side of the interface, and the same atoms of each slab alone, for up to three pairs of endings. The values are those of the pair with the highest work of separation less the cost of its two cuts, which is the potential's less what the bare slabs gain in DFT. Band edges are those of the unstrained bulk crystals in HSE06, plus any spin–orbit shift, lined up by the atoms' potentials in each slab's middle, and followed to the interface along any field there. The spin–orbit shifts of Bi₂O₂Te are HSE06's own, on that build. They're how far the whole zone's edges move, against the mean potential, when the coupling is turned on.", "check_against_measurements": {"summary": "The barriers were compared with published measurements on 249 pairs, whatever face was measured and with a pair's two barriers related by its measured gap, and were 0.45 eV off for electrons and 0.53 for holes (root mean square), with the largest misses on wide gaps. Their differences between two substrates under one metal beat predicting none, though for electrons only narrowly without the gaps of over 5 eV, but those between two metals on one substrate didn't: they were 0.44 eV off against 0.38, though 70% of those measured at 0.2 eV or more had the right sign. The works were compared with those of 62 pairs, mostly from liquid drops on ceramics or glass and then raised by 28% (the median by which the solid metals' calculated surface energies exceed their liquids' measured surface tensions), and were 0.76 J/m² too high on average, most of all on nitrides, SiC and diamond, and their differences were worse than predicting none (1.04 against 0.54 J/m²). The dipole is unchecked. Where two metals' barriers were calculated to differ by 0.65 eV or more, the measured difference was typically a third of that, so a ranking of metals is the calculation's, and may not hold in real contacts. The 25 electron barriers that were calculated at 0.6 eV or less, with 1.5 eV or more for holes, were 0.5 eV too low on average. About a fifth of the library was added after this comparison: most of its magnets, ordered alloys and semimetals, every crystal of over 24 atoms, and those with Pr, Nd or a noble gas. Eleven electron barriers with those metals, seven of them Cr's, were then 0.77 eV off, or 0.43 without Cr on BN, which was 2.2 eV too low. Three more were stopped unfinished.", "properties": {"electron barrier": {"bar": "missed, with an error in a change of substrate of 0.63 eV, against a bar of 0.40 and 1.31 for predicting no change", "least_change_taken_as_resolved": "0.65 eV"}, "hole barrier": {"bar": "missed, with an error in a change of substrate of 0.80 eV, against a bar of 0.40 and 1.71 for predicting no change", "least_change_taken_as_resolved": "0.8 eV"}}, "failed": {"a barrier's change between two metals on one substrate": "an error of 0.44 eV, against a bar of 0.40 and 0.38 for predicting no change", "work of separation": "an error in a change of 1.04 J/m², against a bar of 0.45 and 0.54 for predicting no change"}}, "known_limit": "Against measurements of liquid metals on crystals with a gap, this method's works of separation did worse than predicting no change. They are those of ideal, clean faces, and can be many times the measured ones, above all on diamond, SiC and nitrides. Our DFT code often warns that a k-mesh, which is shifted off Γ, lacks the crystal's symmetry. For 107 bulk crystals with that warning, the HSE06 gaps were within 0.1 eV of VASP's. Its effect on the slabs is untested.", "warnings": ["Nothing tests how far the two crystals would react in time, or whether this interface could be grown. Other faces, endings or oxygen contents can give very different values."], "caution": "Some of these results are doubtful; see the notes after them.", "substrate": {"formula": "Bi2O2Te", "space_group": "I4/mmm", "lattice_lengths_A": [3.98, 3.98, 12.696], "face": "(103)", "cells_in_the_ending": 1, "outer_planes_before_relaxing": "O, Bi₂Te at 0.7 Å, O at 1.4 Å, O at 2.9 Å", "on_the_relaxed_bare_face": "each element's outermost atom lies at a depth of 0.0 Å for O, 0.6 Å for Bi and 0.7 Å for Te", "hse06_gap_eV": 0.1, "r2scan_rvv10_gap_without_spin_orbit_coupling_eV": 0.18, "spin_orbit_coupling_included": true, "bare_ionisation_energy_eV": 4.72, "bare_electron_affinity_eV": 4.63}, "film": {"formula": "LaMg", "space_group": "Pm-3m", "lattice_lengths_A": [3.963, 3.963, 3.963], "face": "(110)", "cells_in_the_ending": 1, "outer_planes_before_relaxing": "LaMg, LaMg at 2.8 Å", "on_the_relaxed_bare_face": "each element's outermost atom lies at a depth of 0.0 Å for Mg and 0.2 Å for La", "note": "The lattice lengths are the unstrained crystal's, and the bare levels the strained film's.", "bare_work_function_eV": 3.33}, "fit": "3 cells of LaMg(110) on 2 of Bi₂O₂Te(103), with [001] along [010], in 69.4 Å² and 110 atoms; the film is strained by +3.6% and +0.4% in the plane and −0.5% along its normal", "values": {"electron_barrier_eV": null, "hole_barrier_eV": null, "work_of_separation_J_per_m2": 2.27, "shortest_distance_across_A": 2.0, "interface_dipole_eV": null}, "standard_errors": {"electron_barrier_eV": null, "hole_barrier_eV": null, "interface_dipole_eV": null}, "definitions": {"electron_barrier_eV": "The substrate's conduction edge less the Fermi level.", "hole_barrier_eV": "The Fermi level less the substrate's valence edge.", "work_of_separation_J_per_m2": "The energy to part the interface into two relaxed slabs, with the film still strained.", "shortest_distance_across_A": "The shortest distance between an atom of the substrate and one of the film.", "interface_dipole_eV": "How far joining raises the film's levels against the substrate's, from where a common vacuum level puts them.", "standard_errors": "Rough allowances for tied endings, a field in a slab, charge in r²SCAN's bands or a semimetal's gap on the k-mesh. They aren't statistical, and leave out the method's own error."}, "search": ["the learned potential PET-MAD, with D3's dispersion, relaxed 32 placings, and has a work of separation of 2.15 J/m² for this one", "Bi₂O₂Te ends, before relaxing and in one cell of its face, in O, Bi₂Te at 0.7 Å, O at 1.4 Å, O at 2.9 Å", "LaMg ends, before relaxing and in one cell of its face, in LaMg, LaMg at 2.8 Å"], "other_endings": [], "bonding": "shortest distance across 2.00 Å (Mg–O, the film's atom first); contacts within 1.17 times their covalent radii and 0.7 Å of both atoms' shortest: Mg–O 1.4 per nm² at 2.00 Å, La–O 4.3 per nm² at 2.22–2.27 Å, Mg–Te 4.3 per nm² at 2.83–3.19 Å, La–Te 2.9 per nm² at 3.25–3.33 Å, Mg–Bi 1.4 per nm² at 3.26 Å, La–Bi 1.4 per nm² at 3.34 Å", "structure": {"cell_A": [[3.98, 0.0, 0.0], [0.0, 17.428, 0.0], [0.0, 0.0, 50.4]], "symbols": "O Bi Te Bi O O Bi Te Bi O O Bi Te Bi O O Bi Te Bi O O Bi Te Bi O O Bi Te Bi O O Bi Te Bi O O Bi Te Bi O O Bi Te Bi O O Bi Te Bi O O Bi Te Bi O O Bi Te Bi O O Bi Te Bi O O Bi Te Bi O O Bi Te Bi O O Bi Te Bi O La Mg La Mg La Mg La Mg La Mg La Mg La Mg La Mg La Mg La Mg La Mg La Mg La Mg La Mg La Mg", "substrate_atoms": 80, "positions_from_the_learned_potential_A": [[1.98, 6.61, 7.68], [1.98, 4.42, 8.19], [3.97, 1.73, 8.3], [3.95, 7.45, 8.45], [3.97, 5.28, 8.98], [1.99, 4.04, 10.39], [1.99, 1.73, 10.84], [2.0, 7.67, 11.08], [3.98, 4.84, 11.33], [0.0, 2.67, 11.84], [1.99, 1.24, 13.26], [3.98, 7.7, 13.87], [1.99, 4.92, 13.99], [0.0, 2.14, 14.1], [1.99, 8.59, 14.71], [0.0, 7.23, 16.16], [3.98, 4.97, 16.77], [1.99, 2.19, 16.89], [1.99, 8.12, 17.0], [1.99, 5.87, 17.61], [0.0, 4.5, 19.06], [3.98, 2.24, 19.67], [0.0, 8.18, 19.78], [1.99, 5.4, 19.9], [1.99, 3.14, 20.51], [0.0, 1.78, 21.96], [1.99, 8.23, 22.57], [0.0, 5.45, 22.68], [1.99, 2.67, 22.8], [1.99, 0.41, 23.41], [1.98, 7.8, 24.81], [1.76, 5.25, 25.25], [3.94, 2.87, 25.73], [3.97, 8.58, 25.59], [0.04, 6.37, 26.28], [1.94, 5.14, 28.61], [1.95, 2.8, 28.99], [3.96, 17.27, 29.24], [3.94, 6.22, 28.49], [3.94, 5.38, 30.9], [3.97, 15.32, 7.68], [3.97, 13.13, 8.19], [1.98, 10.44, 8.3], [1.96, 16.16, 8.45], [1.98, 14.0, 8.98], [3.98, 12.75, 10.39], [0.0, 10.45, 10.84], [0.01, 16.38, 11.08], [1.99, 13.55, 11.33], [1.99, 11.38, 11.84], [0.0, 9.96, 13.26], [1.99, 16.41, 13.87], [0.0, 13.63, 13.99], [1.99, 10.85, 14.1], [0.0, 17.31, 14.71], [1.99, 15.94, 16.16], [1.99, 13.69, 16.77], [0.0, 10.91, 16.89], [0.0, 16.84, 17.0], [0.0, 14.58, 17.61], [1.99, 13.22, 19.06], [1.99, 10.96, 19.67], [1.99, 16.89, 19.78], [0.0, 14.11, 19.9], [0.0, 11.85, 20.51], [1.99, 10.49, 21.96], [3.98, 16.95, 22.57], [1.99, 14.17, 22.68], [0.0, 11.39, 22.8], [0.0, 9.13, 23.41], [3.97, 16.64, 24.9], [3.97, 14.35, 25.56], [1.97, 11.34, 25.7], [1.98, 17.41, 25.65], [1.98, 15.3, 26.13], [3.96, 13.75, 27.7], [3.96, 11.69, 28.16], [1.95, 8.82, 29.65], [1.97, 14.81, 29.14], [1.97, 12.36, 29.23], [1.96, 6.18, 42.68], [3.95, 3.27, 42.72], [1.96, 3.28, 40.0], [3.95, 6.19, 40.01], [1.96, 6.19, 37.23], [3.95, 3.28, 37.23], [1.95, 3.21, 34.49], [3.95, 6.27, 34.49], [1.95, 6.15, 31.57], [3.94, 3.42, 31.31], [1.96, 0.37, 42.68], [3.95, 14.89, 42.72], [1.96, 14.9, 40.0], [3.95, 0.38, 40.01], [1.96, 0.38, 37.23], [3.95, 14.9, 37.23], [1.96, 14.92, 34.49], [3.95, 0.31, 34.44], [1.96, 0.56, 31.69], [3.95, 15.01, 31.69], [1.96, 11.99, 42.68], [3.95, 9.08, 42.72], [1.96, 9.09, 40.0], [3.95, 12.0, 40.01], [1.96, 12.0, 37.23], [3.95, 9.09, 37.23], [1.95, 9.17, 34.56], [3.95, 12.05, 34.33], [1.96, 12.05, 31.44], [3.94, 9.19, 31.77]], "relaxed_positions_A": [[1.98, 6.61, 7.68], [1.98, 4.42, 8.19], [3.97, 1.73, 8.3], [3.95, 7.45, 8.45], [3.97, 5.28, 8.98], [1.99, 4.04, 10.39], [1.99, 1.73, 10.84], [2.0, 7.67, 11.08], [3.98, 4.84, 11.33], [0.0, 2.67, 11.84], [1.99, 1.24, 13.26], [3.98, 7.7, 13.87], [1.99, 4.92, 13.99], [0.0, 2.14, 14.1], [1.99, 8.59, 14.71], [0.0, 7.23, 16.16], [3.98, 4.97, 16.77], [1.99, 2.19, 16.89], [1.99, 8.12, 17.0], [1.99, 5.87, 17.61], [0.0, 4.5, 19.06], [3.98, 2.24, 19.67], [0.0, 8.18, 19.78], [1.99, 5.4, 19.9], [1.99, 3.14, 20.51], [0.0, 1.78, 21.96], [1.99, 8.23, 22.57], [0.0, 5.45, 22.68], [1.99, 2.67, 22.8], [1.99, 0.41, 23.41], [2.02, 7.81, 24.84], [2.07, 5.35, 25.47], [3.99, 2.76, 25.54], [4.01, 8.57, 25.59], [0.07, 6.39, 26.21], [2.11, 5.28, 27.67], [0.89, 2.94, 29.12], [3.73, 17.24, 29.21], [4.04, 5.86, 28.48], [3.65, 5.65, 31.18], [3.97, 15.32, 7.68], [3.97, 13.13, 8.19], [1.98, 10.44, 8.3], [1.96, 16.16, 8.45], [1.98, 14.0, 8.98], [3.98, 12.75, 10.39], [0.0, 10.45, 10.84], [0.01, 16.38, 11.08], [1.99, 13.55, 11.33], [1.99, 11.38, 11.84], [0.0, 9.96, 13.26], [1.99, 16.41, 13.87], [0.0, 13.63, 13.99], [1.99, 10.85, 14.1], [0.0, 17.31, 14.71], [1.99, 15.94, 16.16], [1.99, 13.69, 16.77], [0.0, 10.91, 16.89], [0.0, 16.84, 17.0], [0.0, 14.58, 17.61], [1.99, 13.22, 19.06], [1.99, 10.96, 19.67], [1.99, 16.89, 19.78], [0.0, 14.11, 19.9], [0.0, 11.85, 20.51], [1.99, 10.49, 21.96], [3.98, 16.95, 22.57], [1.99, 14.17, 22.68], [0.0, 11.39, 22.8], [0.0, 9.13, 23.41], [3.96, 16.63, 24.89], [3.94, 14.39, 25.58], [1.95, 11.38, 25.71], [1.98, 17.48, 25.65], [1.95, 15.31, 26.16], [3.92, 13.79, 27.73], [3.84, 11.72, 28.18], [1.81, 9.17, 30.06], [1.69, 14.84, 29.09], [1.92, 12.43, 29.24], [1.78, 6.33, 42.92], [3.77, 3.42, 42.97], [1.78, 3.43, 40.25], [3.77, 6.34, 40.26], [1.78, 6.34, 37.47], [3.77, 3.43, 37.47], [1.76, 3.36, 34.77], [3.75, 6.37, 34.74], [1.69, 6.47, 31.82], [3.7, 3.75, 31.78], [1.78, 0.52, 42.92], [3.77, 15.04, 42.97], [1.78, 15.05, 40.25], [3.77, 0.53, 40.26], [1.78, 0.53, 37.47], [3.77, 15.05, 37.47], [1.79, 15.07, 34.65], [3.78, 0.48, 34.5], [1.81, 0.9, 31.59], [3.8, 15.29, 31.73], [1.78, 12.14, 42.92], [3.77, 9.23, 42.97], [1.78, 9.24, 40.25], [3.77, 12.15, 40.26], [1.78, 12.14, 37.47], [3.77, 9.24, 37.47], [1.79, 9.25, 34.84], [3.78, 12.12, 34.48], [1.81, 12.32, 31.48], [3.78, 9.5, 32.07]], "largest_force_eV_per_A": 0.031}, "notes_on_the_results": {"warnings": ["Spin–orbit coupling may close or invert Bi₂O₂Te's gap, so its edges may be out by a few tenths of an eV.", "The Fermi level has reached r²SCAN's own conduction band, whose carriers hold it back, so the barriers are less sure. The edges are read just behind the relaxed atoms.", "The joined cell has rearranged, moving an atom of O in Bi₂O₂Te by 2.8 Å, and another search could end elsewhere.", "The crystals have begun to react or mix, and the values include that. These atoms have lost at least half of their shortest bonds to their own crystal, and are bonded to the other: 1 Bi of Bi₂O₂Te (from O to Mg) and 1 O of Bi₂O₂Te (from Bi to Mg).", "The comparison with measurements had no search of the whole zone, and took every spin–orbit shift from r²SCAN, so it doesn't test how the edges of Bi₂O₂Te are found here."], "why_null": "Values of electron_barrier_eV, hole_barrier_eV and interface_dipole_eV that aren't known to be sound are left out."}, "run_times": ["structure search with the learned potential PET-MAD and D3 (110 atoms): 200 s on 16 vCPUs (Intel Xeon).", "r²SCAN+rVV10 potentials and edges of a bulk crystal in our DFT code (5 atoms): 5 s on 16 vCPUs (Intel Xeon).", "HSE06 band edges of a bulk crystal in our DFT code (5 atoms): 6 s on 16 vCPUs (AMD EPYC).", "r²SCAN+rVV10 relaxation of a slab in our DFT code, 3 runs (80 to 110 atoms): 303 to 1,734 s each on 16 vCPUs (AMD EPYC, Intel Xeon).", "r²SCAN+rVV10 single point of a slab in our DFT code, 2 runs (80 to 110 atoms): 128 to 426 s each on 16 vCPUs (Intel Xeon).", "r²SCAN+rVV10 relaxation of a slab in our DFT code (30 atoms): 64 s on 16 vCPUs (AMD EPYC).", "r²SCAN+rVV10 single point of a slab in our DFT code (30 atoms): 51 s on 16 vCPUs (AMD EPYC).", "HSE06 band edges of Bi₂O₂Te, at listed points and over the zone, in our DFT code (5 atoms): 12 s on 16 vCPUs (AMD EPYC).", "HSE06 band edges of Bi₂O₂Te over the zone, without and with spin–orbit coupling, each started from r²SCAN, in our DFT code (5 atoms): 234 s on 16 vCPUs (Intel Xeon)."]}